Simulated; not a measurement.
{"formula": "La3Ga5", "space_group": "Cmcm", "property": "Bader charges", "method": {"name": "r²SCAN, with Bader's analysis of the density", "program": "our DFT code", "known_error": "In our tests on over 100 crystals, our DFT code's and VASP's mean charges of an element differed by 0.01 e in the median, and by about 0.3 e at most, in perchlorates, where our DFT code's match a calculation with all the electrons."}, "notes": ["Sites are numbered by element in the order of the structure's list, and are given only where an element's atoms differ by 0.05 e or more.", "A Bader charge is not an oxidation state: in a salt it's usually smaller, and in an alloy it also counts how the atoms share the space.", "Our own script averages the atoms' charges, and gives any maximum of the density on a bond between two like atoms of a non-metal or metalloid to those atoms.", "Electrons between the atoms, as in an electride, count as an atom's unless the density has a maximum there."], "caution": "The crystal's structure or ground state is in some doubt; see the notes after the results.", "values": {"mean_charges_e": {"La": 1.37, "Ga": -0.82}, "charges_of_unlike_sites_e": {"Ga1": -0.77, "Ga2": -0.75, "Ga3": -0.92}, "mean_basin_volumes_Å3": {"La": 24.7, "Ga": 25.1}}, "structure": {"cell": {"a": 10.162, "b": 8.222, "c": 9.547}, "sites": [["La", "4c", 0, 0.1499, 0.25], ["La", "8e", 0.2926, 0, 0], ["Ga", "4c", 0, 0.5351, 0.25], ["Ga", "8f", 0, 0.205, 0.5819], ["Ga", "8g", 0.2005, 0.7663, 0.25]], "relaxed_in": "r²SCAN", "starting_structure": "a guess, made by putting other elements into another crystal's structure, and relaxing or resizing it with learned potentials"}, "ground_state": {"method": "r²SCAN", "program": "our DFT code", "energy_above_hull_meV_per_atom": 57, "magnetic_order": "none"}, "notes_on_the_results": {"notes": ["The remaining notes are on the crystal's structure and ground state.", "Learned potentials relaxed some other structures of this formula and put them higher, and DFT didn't calculate them, so one may still be lower."]}, "run_times": {"this_property": ["Our DFT code, r²SCAN single point with Bader charges (16 atoms, 216 k-points): 30 s on 16 vCPUs (AMD EPYC)."]}}